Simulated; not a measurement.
{"series": "Adsorption of the radicals CH3, NH2, OH and F on Si(111), with one F on each top Si atom", "what_changes": "the element", "about": "These values are gathered from the members' own records, and the series may have further members that aren't given here. A pair of members is compared in the methods that have both. The methods disagree on it if two put it in opposite orders, each by more than any stated margin, and it's otherwise too close to tell if one is within that margin. Signs are counted likewise. A percentage is null where the mean size is within the margin. Agreement between methods doesn't show that they're right.", "quantities": [{"quantity": "adsorption energy, in eV", "methods_and_checks": ["Plane-wave PAW DFT, with one adsorbate in a periodic slab's cell. A learned potential proposed the poses, r²SCAN+rVV10 relaxed the best, and the other functionals took its lowest structure, which they relaxed again on metals and left as it was elsewhere, so another form may be lower in them. Each value is for the lowest structure found in which the adsorbate stays whole, counted from the clean slab and the free adsorbate, and is negative for binding. A member that reacted in every start, or in effect in its lowest structure, is missing. Reactions weren't searched for and no barrier was calculated, so a member with no remark on a lower product may be only metastable too. Members can also differ in their cell, as each one's coverage shows, and unlike surfaces in their slab's thickness and in how fully they're ended."], "members": [{"member": "NH2", "note": "0.9 per nm²; N bonded to the surface's Si at 1.79 Å; its class is unchecked against measurements", "r²SCAN+rVV10": -1.87, "rev-vdW-DF2": -1.93, "RPBE-D3": -1.6, "HSE06-D3": -1.79, "ωB97M-V": -1.86}, {"member": "OH", "note": "0.9 per nm²; O bonded to the surface's Si at 1.65 Å, with 1 Si–Si bond of the slab opened; its class is unchecked against measurements", "r²SCAN+rVV10": -2.58, "rev-vdW-DF2": -2.65, "RPBE-D3": -2.29, "HSE06-D3": -2.39, "ωB97M-V": -2.48}, {"member": "F", "note": "0.9 per nm²; F bonded to the surface's Si at 1.61 Å, with 1 Si–Si bond of the slab opened; its class is unchecked against measurements", "r²SCAN+rVV10": -3.55, "rev-vdW-DF2": -3.64, "RPBE-D3": -3.26, "HSE06-D3": -3.24, "ωB97M-V": -3.34}], "agreement": {"margin": 0.05, "all methods": {"on_each_member's_sign": {"agree": 3, "disagree": 0}, "on_each_pair's_order": {"agree": 3, "disagree": 0}}, "rev-vdW-DF2 against r²SCAN+rVV10": {"on_each_member's_sign": {"agree": 3, "disagree": 0}, "on_each_pair's_order": {"agree": 3, "disagree": 0}, "mean_difference": -0.0733, "mean_absolute_difference_as_percent_of_the_mean_size": 2.7, "mean_absolute_difference_in_changes_between_members_as_percent_of_their_mean_size": 1.8}, "RPBE-D3 against r²SCAN+rVV10": {"on_each_member's_sign": {"agree": 3, "disagree": 0}, "on_each_pair's_order": {"agree": 3, "disagree": 0}, "mean_difference": 0.283, "mean_absolute_difference_as_percent_of_the_mean_size": 10.6, "mean_absolute_difference_in_changes_between_members_as_percent_of_their_mean_size": 1.2}, "HSE06-D3 against r²SCAN+rVV10": {"on_each_member's_sign": {"agree": 3, "disagree": 0}, "on_each_pair's_order": {"agree": 3, "disagree": 0}, "mean_difference": 0.193, "mean_absolute_difference_as_percent_of_the_mean_size": 7.2, "mean_absolute_difference_in_changes_between_members_as_percent_of_their_mean_size": 13.7}, "ωB97M-V against r²SCAN+rVV10": {"on_each_member's_sign": {"agree": 3, "disagree": 0}, "on_each_pair's_order": {"agree": 3, "disagree": 0}, "mean_difference": 0.107, "mean_absolute_difference_as_percent_of_the_mean_size": 4.0, "mean_absolute_difference_in_changes_between_members_as_percent_of_their_mean_size": 11.9}}}]}